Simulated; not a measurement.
{"series": "Slip in B2 RuGa", "what_changes": "the fault or slip", "about": "These values are gathered from the members' own records, and the series may have further members that aren't given here. A pair of members is compared in the methods that have both. The methods disagree on it if two put it in opposite orders, each by more than any stated margin, and it's otherwise too close to tell if one is within that margin. Signs are counted likewise. A percentage is null where the mean size is within the margin. Agreement between methods doesn't show that they're right.", "quantities": [{"quantity": "the highest energy on the straight path, in mJ/m²", "methods_and_checks": ["r²SCAN relaxed a member in the DFT code, with plane waves and PAW, and any other functional is a single point on that structure, scaled to its own volume but for HSE06 and TASK. The energy of slip hasn't been checked against measurements."], "members": [{"member": "slip by 1/2[1 -1 1] on (1 1 0)", "note": "For 1 of the structures r²SCAN's search found a state with moments on most atoms of an element, of up to 0.2 μB, and up to 0.0 meV an atom lower. The host isn't a magnet, so that was taken as the functional's error, and the state without spin is given. Other structures kept more local moments, so their energies may be too low against these. r²SCAN gave atoms moments of up to 0.29 μB, though the host isn't a magnet. It tends to overstate metals' magnetism.", "r2SCAN": 845.0, "PBEsol": 832.0, "RPBE": 702.0, "LDA": 858.0}, {"member": "slip by 1/2[1 1 -1] on (1 1 2)", "r2SCAN": 928.0, "PBEsol": 902.0, "RPBE": 789.0, "LDA": 949.0}, {"member": "slip by [0 0 1] on (1 0 0)", "note": "r²SCAN gave atoms moments of up to 0.48 μB, though the host isn't a magnet. It tends to overstate metals' magnetism.", "r2SCAN": 1225.0, "PBEsol": 1332.0, "RPBE": 1087.0, "LDA": 1332.0}, {"member": "slip by [0 0 1] on (1 1 0)", "note": "r²SCAN gave atoms moments of up to 0.41 μB, though the host isn't a magnet. It tends to overstate metals' magnetism.", "r2SCAN": 724.0, "PBEsol": 847.0, "RPBE": 682.0, "LDA": 850.0}], "agreement": {"margin": 5.0, "all methods": {"on_each_member's_sign": {"agree": 4, "disagree": 0}, "on_each_pair's_order": {"agree": 5, "disagree": 1}}, "PBEsol against r2SCAN": {"on_each_member's_sign": {"agree": 4, "disagree": 0}, "on_each_pair's_order": {"agree": 5, "disagree": 1}, "mean_difference": 47.8, "mean_absolute_difference_as_percent_of_the_mean_size": 7.2, "mean_absolute_difference_in_changes_between_members_as_percent_of_their_mean_size": 35.8}, "RPBE against r2SCAN": {"on_each_member's_sign": {"agree": 4, "disagree": 0}, "on_each_pair's_order": {"agree": 6, "disagree": 0}, "mean_difference": -116.0, "mean_absolute_difference_as_percent_of_the_mean_size": 12.4, "mean_absolute_difference_in_changes_between_members_as_percent_of_their_mean_size": 19.2}, "LDA against r2SCAN": {"on_each_member's_sign": {"agree": 4, "disagree": 0}, "on_each_pair's_order": {"agree": 6, "disagree": 0}, "mean_difference": 66.8, "mean_absolute_difference_as_percent_of_the_mean_size": 7.2, "mean_absolute_difference_in_changes_between_members_as_percent_of_their_mean_size": 26.8}}}]}